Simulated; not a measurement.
{"series": "Selective deposition: Mo(NtBu)₂(NMe₂)₂ [bis(tert-butylimido)bis(dimethylamido)molybdenum] on a layer of each inhibitor on bare TiN(100)", "what_changes": "the inhibitor", "about": "These values are gathered from the members' own records, and the series may have further members that aren't given here. A pair of members is compared in the methods that have both. The methods disagree on it if two put it in opposite orders, each by more than any stated margin, and it's otherwise too close to tell if one is within that margin. Signs are counted likewise. A percentage is null where the mean size is within the margin. Agreement between methods doesn't show that they're right.", "quantities": [{"quantity": "the whole precursor's adsorption energy on the full layer, in eV", "methods_and_checks": ["Plane-wave PAW DFT on slabs in the DFT code. Learned potentials proposed the structures, r²SCAN+rVV10 converged them, and any other method is a single point on those. Energies have no zero-point terms. Each member has the fastest of its searched reactions, by transition-state theory at 250 °C and 10 Pa, so the sort can change along the series. A product can fall back until its by-product leaves, or until a further step uses it up, which is assumed to take a second. An H atom that splits off an arriving molecule on a metal is assumed not to return. The layer is one packing in a small periodic cell, on an ideal slab, and a missing molecule repeats in every cell. A real layer has a range of gaps, and boundaries and dirt, and can spread aside to make room. A co-reactant can also change it, as by hydrolysing a silane's remaining ligands. So these numbers don't say whether a real film grows. No barrier in a layer has been checked against a measurement. Forty cases on layers were searched again, from another seed and with twice the effort. In r²SCAN+rVV10, 76 bound states moved by 0.06 eV on average (5% of the binding), and three were lower by 0.2 to 0.9 eV. 126 reactions' tops moved by 0.15 eV (13% of their mean distance from the gas's level): 12 were lower by 0.2 to 1.3 eV, and 14 higher by 0.2 to 1.0. So the fastest rate at 250 °C moved over a hundredfold on 17 of 75 faces. Both searches share their potentials and their rules for sites, and can miss the same path. These are calculated steps on ideal slabs, and no forecast of whether or where a film grows, even where the methods agree. A rule that we built on such steps called 22 of 50 published cases of selective deposition rightly (44%), where always saying “no selectivity” gets 25."], "members": [{"member": "AcOH [acetic acid]", "r²SCAN+rVV10": -0.61, "rev-vdW-DF2": -0.48, "optB88-vdW": -0.82}, {"member": "EtOH [ethanol]", "r²SCAN+rVV10": -0.65, "rev-vdW-DF2": -0.56, "optB88-vdW": -0.87}, {"member": "Hacac [acetylacetone (enol)]", "r²SCAN+rVV10": -0.81, "rev-vdW-DF2": -0.68, "optB88-vdW": -1.05}, {"member": "Si(nPr)(OMe)₃ [trimethoxy(propyl)silane]", "r²SCAN+rVV10": -0.72, "rev-vdW-DF2": -0.61, "optB88-vdW": -0.95}, {"member": "SiMe₂(NMe₂)₂ [bis(dimethylamino)dimethylsilane]", "r²SCAN+rVV10": -0.9, "rev-vdW-DF2": -0.71, "optB88-vdW": -1.08}, {"member": "butanal", "r²SCAN+rVV10": -0.67, "rev-vdW-DF2": -0.59, "optB88-vdW": -1.01}, {"member": "hexyne [3-hexyne]", "rev-vdW-DF2": -0.61, "optB88-vdW": -0.98}, {"member": "pyridine", "r²SCAN+rVV10": -0.71, "rev-vdW-DF2": -0.6, "optB88-vdW": -0.96}]}, {"quantity": "the energy of the fastest reaction's top on the full layer, from the reactants, in eV"}, {"quantity": "the whole precursor's adsorption energy on the layer with one molecule missing, in eV", "methods_and_checks": ["Plane-wave PAW DFT on slabs in the DFT code. Learned potentials proposed the structures, r²SCAN+rVV10 converged them, and any other method is a single point on those. Energies have no zero-point terms. Each member has the fastest of its searched reactions, by transition-state theory at 250 °C and 10 Pa, so the sort can change along the series. A product can fall back until its by-product leaves, or until a further step uses it up, which is assumed to take a second. An H atom that splits off an arriving molecule on a metal is assumed not to return. The layer is one packing in a small periodic cell, on an ideal slab, and a missing molecule repeats in every cell. A real layer has a range of gaps, and boundaries and dirt, and can spread aside to make room. A co-reactant can also change it, as by hydrolysing a silane's remaining ligands. So these numbers don't say whether a real film grows. No barrier in a layer has been checked against a measurement. Forty cases on layers were searched again, from another seed and with twice the effort. In r²SCAN+rVV10, 76 bound states moved by 0.06 eV on average (5% of the binding), and three were lower by 0.2 to 0.9 eV. 126 reactions' tops moved by 0.15 eV (13% of their mean distance from the gas's level): 12 were lower by 0.2 to 1.3 eV, and 14 higher by 0.2 to 1.0. So the fastest rate at 250 °C moved over a hundredfold on 17 of 75 faces. Both searches share their potentials and their rules for sites, and can miss the same path. These are calculated steps on ideal slabs, and no forecast of whether or where a film grows, even where the methods agree. A rule that we built on such steps called 22 of 50 published cases of selective deposition rightly (44%), where always saying “no selectivity” gets 25."], "members": [{"member": "AcOH [acetic acid]", "r²SCAN+rVV10": -1.14, "rev-vdW-DF2": -0.94, "optB88-vdW": -1.39}, {"member": "EtOH [ethanol]", "r²SCAN+rVV10": -0.71, "rev-vdW-DF2": -0.56, "optB88-vdW": -0.92}, {"member": "Hacac [acetylacetone (enol)]", "r²SCAN+rVV10": -0.84, "rev-vdW-DF2": -0.56, "optB88-vdW": -1.0}, {"member": "Si(nPr)(OMe)₃ [trimethoxy(propyl)silane]", "r²SCAN+rVV10": -1.28, "rev-vdW-DF2": -0.38, "optB88-vdW": -0.91}, {"member": "SiMe₂(NMe₂)₂ [bis(dimethylamino)dimethylsilane]", "r²SCAN+rVV10": -3.6, "rev-vdW-DF2": -2.89, "optB88-vdW": -3.39}, {"member": "butanal", "r²SCAN+rVV10": -0.83, "rev-vdW-DF2": -0.66, "optB88-vdW": -1.08}, {"member": "hexyne [3-hexyne]", "r²SCAN+rVV10": -1.07, "rev-vdW-DF2": -0.9, "optB88-vdW": -1.32}, {"member": "pyridine", "r²SCAN+rVV10": -0.73, "rev-vdW-DF2": -0.62, "optB88-vdW": -0.97}]}, {"quantity": "the energy of the fastest reaction's top on the layer with one molecule missing, from the reactants, in eV"}]}